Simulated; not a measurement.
{"formula": "RaSrCaSeO6", "space_group": "F-43m", "property": "Bader charges", "method": {"name": "r²SCAN, with Bader's analysis of the density", "program": "our DFT code", "known_error": "In our tests on over 100 crystals, our DFT code's and VASP's mean charges of an element differed by 0.01 e in the median, and by about 0.3 e at most, in perchlorates, where our DFT code's match a calculation with all the electrons."}, "notes": ["A Bader charge is not an oxidation state: in a salt it's usually smaller, and in an alloy it also counts how the atoms share the space.", "Our own script averages the atoms' charges, and gives any maximum of the density on a bond between two like atoms of a non-metal or metalloid to those atoms.", "The values leave out spin–orbit coupling.", "The remaining notes are on the crystal's structure and ground state.", "Nearly all the compounds of Ra from which the hull is built are copies of like elements' compounds, so a missing competing phase is likelier than usual.", "The gap in r²SCAN is typically 20 to 30% too narrow, by our tests."], "structure": {"cell": {"a": 8.181}, "sites": [["Ra", "4a", 0, 0, 0], ["Sr", "4b", 0.5, 0.5, 0.5], ["Ca", "4c", 0.25, 0.25, 0.25], ["Se", "4d", 0.75, 0.75, 0.75], ["O", "24g", 0.5282, 0.25, 0.25]], "relaxed_in": "r²SCAN", "starting_structure": "a guess, made by putting other elements into another crystal's structure, with its cell estimated from like compounds, by learned potentials and a fit to DFT's volumes"}, "values": {"mean_charges_e": {"Ra": 1.61, "Sr": 1.65, "Ca": 1.57, "Se": 2.89, "O": -1.29}, "mean_basin_volumes_Å3": {"Ra": 23.6, "Sr": 17.5, "Ca": 10.8, "Se": 6.3, "O": 13.1}}, "ground_state": {"method": "r²SCAN", "program": "our DFT code", "energy_above_hull_meV_per_atom": 35, "magnetic_order": "none"}, "run_times": {"this_property": ["Our DFT code, r²SCAN single point with Bader charges (10 atoms, 7×7×7 k-mesh): 18 s on 4 vCPUs (Intel Xeon)."]}}